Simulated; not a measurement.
{"series": "Clusters of 6 atoms on 4H-SiC(0001), with one H on each top Si atom", "what_changes": "the metal", "about": "These values are gathered from the members' own records, and the series may have further members that aren't given here. A pair of members is compared in the methods that have both. The methods disagree on it if two put it in opposite orders, each by more than any stated margin, and it's otherwise too close to tell if one is within that margin. Signs are counted likewise. A percentage is null where the mean size is within the margin. Agreement between methods doesn't show that they're right.", "quantities": [{"quantity": "heaped less flat, for the whole cluster (positive if flat is lower), in eV", "methods_and_checks": ["Slab DFT in our DFT code, on the lowest flat and heaped clusters that a search with learned potentials and DFT found. Each semilocal method relaxed those, and any hybrid's or VASP's values are single points. A positive binding is a gain. One that breaks or much stretches a bond of the slab counts as reacted, and is used only where no other was found, or where most clusters react. A cluster is heaped if an atom sits on top of others, or stands over 1.2 Å above one and clearly further from the slab, so an upright one counts. Any other is called flat, and can be tilted, puckered or even three-dimensional. Either may be a saddle. This method missed our own marks against measurements. In r²SCAN+rVV10, dimers' binding on metals had a median error of 47% (0.09 eV; always guessing the measured median gives 34%), too strong in 6 of 14, with the right sign in 10 of 11 changes over 0.1 eV. Lone atoms' binding, nearly all on metals, had a median error of 26% (0.53 eV; always guessing the measured median gives 15%), too strong in 21 of 26, with the right sign in 48 of 62 changes over 0.1 eV. Whether the flat cluster of six is the lower gave the observed wetting in 50 of 59 pairs, and wrongly said 'wets' in 9 and 'does not wet' in 0, while guessing that metals alone are wetted gets 50. No nitride, silica or passivated face was among these. The search can miss a form's lowest cluster, and the slab, its mesh or a sheet's cell can be too small. A search of twice the effort from another seed, on 25 random pairs whose surface mostly stays intact, ended over 0.1 eV lower for 8 of 129 structures and as much higher for 1 (by at most 1.2 eV, or 11% of that one's binding against free atoms). It found 6 forms that the first hadn't, and missed 3. With a denser mesh (and a metal one layer thicker) or a wider sheet, the binding per atom of 12 clusters of four against free atoms moved by at most 0.09 eV (2%). Heaped less flat moved by at most 0.11 eV (10% of its mean size), but for one case whose new search missed the lowest heap, by 2.0 eV."], "members": [{"member": "Ag", "note": "Its own record lists doubts.", "r²SCAN+rVV10": -0.03, "PBEsol": -0.08, "rev-vdW-DF2": 0.07, "HSE06+D3(BJ)": 0.03}, {"member": "Al", "note": "In PBEsol its lone adatom is another, from a wider search. Its own record lists doubts.", "r²SCAN+rVV10": -1.01, "PBEsol": -1.37, "rev-vdW-DF2": -0.8, "HSE06+D3(BJ)": -0.79}, {"member": "Cu", "note": "A reacted structure lies 1.5 eV lower in r²SCAN+rVV10. In PBEsol its lone adatom is another, from a wider search. Its own record lists doubts.", "r²SCAN+rVV10": -0.2, "PBEsol": 0.08, "rev-vdW-DF2": -0.62, "HSE06+D3(BJ)": -0.3}, {"member": "Sb", "note": "Its flat form's atoms differ in height by 1.2 Å, so that form isn't a level layer. Its own record lists doubts.", "r²SCAN+rVV10": -1.93, "PBEsol": -1.97, "rev-vdW-DF2": -1.69, "HSE06+D3(BJ)": -1.98}, {"member": "Sn", "note": "Its own record lists doubts.", "r²SCAN+rVV10": -1.53, "PBEsol": -1.87, "rev-vdW-DF2": -1.57, "HSE06+D3(BJ)": -1.29}, {"member": "Zn", "note": "Its own record lists doubts.", "r²SCAN+rVV10": -0.02, "PBEsol": -0.01, "rev-vdW-DF2": -0.04, "HSE06+D3(BJ)": 0.09}], "agreement": {"margin": 0.05, "all methods": {"on_each_member's_sign": {"agree": 3, "disagree": 2, "too_close_to_tell": 1}, "on_each_pair's_order": {"agree": 12, "disagree": 3}}, "PBEsol against r²SCAN+rVV10": {"on_each_member's_sign": {"agree": 3, "disagree": 1, "too_close_to_tell": 2}, "on_each_pair's_order": {"agree": 12, "disagree": 2, "too_close_to_tell": 1}, "mean_difference": -0.0833, "mean_absolute_difference_as_percent_of_the_mean_size": 22.9, "mean_absolute_difference_in_changes_between_members_as_percent_of_their_mean_size": 28.7}, "rev-vdW-DF2 against r²SCAN+rVV10": {"on_each_member's_sign": {"agree": 4, "disagree": 0, "too_close_to_tell": 2}, "on_each_pair's_order": {"agree": 14, "disagree": 0, "too_close_to_tell": 1}, "mean_difference": 0.0117, "mean_absolute_difference_as_percent_of_the_mean_size": 21.8, "mean_absolute_difference_in_changes_between_members_as_percent_of_their_mean_size": 28.1}, "HSE06+D3(BJ) against r²SCAN+rVV10": {"on_each_member's_sign": {"agree": 4, "disagree": 0, "too_close_to_tell": 2}, "on_each_pair's_order": {"agree": 14, "disagree": 0, "too_close_to_tell": 1}, "mean_difference": 0.08, "mean_absolute_difference_as_percent_of_the_mean_size": 16.5, "mean_absolute_difference_in_changes_between_members_as_percent_of_their_mean_size": 17.2}}}, {"quantity": "binding per atom, against lone adatoms, in eV", "methods_and_checks": ["Slab DFT in our DFT code, on the lowest flat and heaped clusters that a search with learned potentials and DFT found. Each semilocal method relaxed those, and any hybrid's or VASP's values are single points. A positive binding is a gain. One that breaks or much stretches a bond of the slab counts as reacted, and is used only where no other was found, or where most clusters react. A cluster is heaped if an atom sits on top of others, or stands over 1.2 Å above one and clearly further from the slab, so an upright one counts. Any other is called flat, and can be tilted, puckered or even three-dimensional. Either may be a saddle. This method missed our own marks against measurements. In r²SCAN+rVV10, dimers' binding on metals had a median error of 47% (0.09 eV; always guessing the measured median gives 34%), too strong in 6 of 14, with the right sign in 10 of 11 changes over 0.1 eV. Lone atoms' binding, nearly all on metals, had a median error of 26% (0.53 eV; always guessing the measured median gives 15%), too strong in 21 of 26, with the right sign in 48 of 62 changes over 0.1 eV. Whether the flat cluster of six is the lower gave the observed wetting in 50 of 59 pairs, and wrongly said 'wets' in 9 and 'does not wet' in 0, while guessing that metals alone are wetted gets 50. No nitride, silica or passivated face was among these. The search can miss a form's lowest cluster, and the slab, its mesh or a sheet's cell can be too small. A search of twice the effort from another seed, on 25 random pairs whose surface mostly stays intact, ended over 0.1 eV lower for 8 of 129 structures and as much higher for 1 (by at most 1.2 eV, or 11% of that one's binding against free atoms). It found 6 forms that the first hadn't, and missed 3. With a denser mesh (and a metal one layer thicker) or a wider sheet, the binding per atom of 12 clusters of four against free atoms moved by at most 0.09 eV (2%). Heaped less flat moved by at most 0.11 eV (10% of its mean size), but for one case whose new search missed the lowest heap, by 2.0 eV."], "members": [{"member": "Ag", "note": "Its own record lists doubts.", "r²SCAN+rVV10": 1.38, "PBEsol": 1.35, "rev-vdW-DF2": 1.33, "HSE06+D3(BJ)": 1.23}, {"member": "Al", "note": "In PBEsol its lone adatom is another, from a wider search. Its own record lists doubts.", "r²SCAN+rVV10": 1.87, "PBEsol": 1.68, "rev-vdW-DF2": 1.61, "HSE06+D3(BJ)": 1.59}, {"member": "Cu", "note": "A reacted structure lies 1.5 eV lower in r²SCAN+rVV10. In PBEsol its lone adatom is another, from a wider search. Its own record lists doubts.", "r²SCAN+rVV10": 1.6, "PBEsol": 1.25, "rev-vdW-DF2": 1.54, "HSE06+D3(BJ)": 1.5}, {"member": "Sb", "note": "Its flat form's atoms differ in height by 1.2 Å, so that form isn't a level layer. Its own record lists doubts.", "r²SCAN+rVV10": 2.18, "PBEsol": 2.55, "rev-vdW-DF2": 2.32, "HSE06+D3(BJ)": 2.18}, {"member": "Sn", "note": "Its own record lists doubts.", "r²SCAN+rVV10": 2.24, "PBEsol": 2.43, "rev-vdW-DF2": 2.24, "HSE06+D3(BJ)": 2.12}, {"member": "Zn", "note": "Its own record lists doubts.", "r²SCAN+rVV10": 0.38, "PBEsol": 0.4, "rev-vdW-DF2": 0.17, "HSE06+D3(BJ)": 0.17}], "agreement": {"margin": 0.04, "all methods": {"on_each_member's_sign": {"agree": 6, "disagree": 0}, "on_each_pair's_order": {"agree": 13, "disagree": 2}}, "PBEsol against r²SCAN+rVV10": {"on_each_member's_sign": {"agree": 6, "disagree": 0}, "on_each_pair's_order": {"agree": 13, "disagree": 2}, "mean_difference": 0.00167, "mean_absolute_difference_as_percent_of_the_mean_size": 11.9, "mean_absolute_difference_in_changes_between_members_as_percent_of_their_mean_size": 40.0}, "rev-vdW-DF2 against r²SCAN+rVV10": {"on_each_member's_sign": {"agree": 6, "disagree": 0}, "on_each_pair's_order": {"agree": 14, "disagree": 1}, "mean_difference": -0.0733, "mean_absolute_difference_as_percent_of_the_mean_size": 7.5, "mean_absolute_difference_in_changes_between_members_as_percent_of_their_mean_size": 22.1}, "HSE06+D3(BJ) against r²SCAN+rVV10": {"on_each_member's_sign": {"agree": 6, "disagree": 0}, "on_each_pair's_order": {"agree": 14, "disagree": 1}, "mean_difference": -0.143, "mean_absolute_difference_as_percent_of_the_mean_size": 8.9, "mean_absolute_difference_in_changes_between_members_as_percent_of_their_mean_size": 14.7}}}, {"quantity": "energy per atom over the bulk metal, in eV", "methods_and_checks": ["Slab DFT in our DFT code, on the lowest flat and heaped clusters that a search with learned potentials and DFT found. Each semilocal method relaxed those, and any hybrid's or VASP's values are single points. A positive binding is a gain. One that breaks or much stretches a bond of the slab counts as reacted, and is used only where no other was found, or where most clusters react. A cluster is heaped if an atom sits on top of others, or stands over 1.2 Å above one and clearly further from the slab, so an upright one counts. Any other is called flat, and can be tilted, puckered or even three-dimensional. Either may be a saddle. This method missed our own marks against measurements. In r²SCAN+rVV10, dimers' binding on metals had a median error of 47% (0.09 eV; always guessing the measured median gives 34%), too strong in 6 of 14, with the right sign in 10 of 11 changes over 0.1 eV. Lone atoms' binding, nearly all on metals, had a median error of 26% (0.53 eV; always guessing the measured median gives 15%), too strong in 21 of 26, with the right sign in 48 of 62 changes over 0.1 eV. Whether the flat cluster of six is the lower gave the observed wetting in 50 of 59 pairs, and wrongly said 'wets' in 9 and 'does not wet' in 0, while guessing that metals alone are wetted gets 50. No nitride, silica or passivated face was among these. The search can miss a form's lowest cluster, and the slab, its mesh or a sheet's cell can be too small. A search of twice the effort from another seed, on 25 random pairs whose surface mostly stays intact, ended over 0.1 eV lower for 8 of 129 structures and as much higher for 1 (by at most 1.2 eV, or 11% of that one's binding against free atoms). It found 6 forms that the first hadn't, and missed 3. With a denser mesh (and a metal one layer thicker) or a wider sheet, the binding per atom of 12 clusters of four against free atoms moved by at most 0.09 eV (2%). Heaped less flat moved by at most 0.11 eV (10% of its mean size), but for one case whose new search missed the lowest heap, by 2.0 eV."], "members": [{"member": "Ag", "note": "Its own record lists doubts.", "r²SCAN+rVV10": 1.42, "PBEsol": 1.33, "rev-vdW-DF2": 1.19}, {"member": "Al", "note": "In PBEsol its lone adatom is another, from a wider search. Its own record lists doubts.", "r²SCAN+rVV10": 1.57, "PBEsol": 1.51, "rev-vdW-DF2": 1.34}, {"member": "Cu", "note": "A reacted structure lies 1.5 eV lower in r²SCAN+rVV10. In PBEsol its lone adatom is another, from a wider search. Its own record lists doubts.", "r²SCAN+rVV10": 1.79, "PBEsol": 1.63, "rev-vdW-DF2": 1.55}, {"member": "Zn", "note": "Its own record lists doubts.", "r²SCAN+rVV10": 1.22, "PBEsol": 1.14, "rev-vdW-DF2": 0.84}], "agreement": {"margin": 0.04, "all methods": {"on_each_member's_sign": {"agree": 4, "disagree": 0}, "on_each_pair's_order": {"agree": 6, "disagree": 0}}, "PBEsol against r²SCAN+rVV10": {"on_each_member's_sign": {"agree": 4, "disagree": 0}, "on_each_pair's_order": {"agree": 6, "disagree": 0}, "mean_difference": -0.0975, "mean_absolute_difference_as_percent_of_the_mean_size": 6.5, "mean_absolute_difference_in_changes_between_members_as_percent_of_their_mean_size": 16.7}, "rev-vdW-DF2 against r²SCAN+rVV10": {"on_each_member's_sign": {"agree": 4, "disagree": 0}, "on_each_pair's_order": {"agree": 6, "disagree": 0}, "mean_difference": -0.27, "mean_absolute_difference_as_percent_of_the_mean_size": 18.0, "mean_absolute_difference_in_changes_between_members_as_percent_of_their_mean_size": 24.7}}}]}